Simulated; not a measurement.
{"series": "Thermal ALD from Mo(N(CH3)2)4 and SiH3N(CH3)2", "what_changes": "the film or its face", "about": "These values are gathered from the members' own records, and the series may have further members that aren't given here. A pair of members is compared in the methods that have both. The methods disagree on it if two put it in opposite orders, each by more than any stated margin, and it's otherwise too close to tell if one is within that margin. Signs are counted likewise. A percentage is null where the mean size is within the margin. Agreement between methods doesn't show that they're right.", "quantities": [{"quantity": "the lowest temperature at which the film grows, limited or not, in K", "methods_and_checks": ["Our own mean-field simulations of thermal ALD on one face of the film, every 25 °C from 50 to 650 °C, with rate constants from plane-wave DFT: rev-vdW-DF2's structures and vibrations, and each functional's single points. Doses are 10 Pa of the precursor for 2 s and 100 Pa of each co-reactant for 10 s. optB88-vdW is close kin to rev-vdW-DF2, and RPBE has no dispersion, which can give a molecule a false barrier to landing. The model has only the film's own surface and buries free carbon only where a quantity says so, so it can miss the decomposition that ends a real window. It assumes that by-products never return, so that an uphill cycle can run, that a dose of Si or B limits itself, and that just one layer of a compound film can react in a cycle, and mixes freely. It also assumes that H and a co-reactant's own species don't crowd the precursor's, though in DFT's layers they do. Many windows rest on that, so a note gives rev-vdW-DF2's value with shared crowding where it differs. Each cycle has its own list of steps, whose choice can change a carbon-bearing precursor's growth hundreds of times, and decide whether there is any. A full layer can jam, since a step's products need their whole size in it, which can give a false lack of growth. Growth can be very sensitive to those sizes: making one residue 7% smaller cut one cycle's a hundredfold, and giving fragments that differ only in H their own sizes, in place of one, moved some onsets by over 200 K, in several functionals alike. Growth counts as the film's where it's near its composition, the precursor doesn't go on depositing with its residues, and no one foreign solid stays favoured, with over one atom a nm² of its foreign elements on the face, through all the doses (in unlimited growth, the precursor's) of the last cycle, or of most of the last ones where they swing. One usually is after some dose, so a real film may be impure. Growth doesn't count as self-limited where a longer dose of the precursor, or of a co-reactant with Al or Zn, was found to raise the deposit steeply, to several layers. All four functionals put every checked deposition from a halide, a carbonyl or RuO4 too far uphill, by about half of its enthalpy's mean size, so a lack of growth, or etching, may be false even where they agree. This model missed our pass mark against published processes (70% of each outcome right, and temperatures within 50 K, better than guessing their median and 75% in order). So did an earlier version, whose cases guided its changes. It ran at its own doses, on flat faces, and is fitted to no case, but wasn't built blind to any. Growth counted, self-limited or not, at any temperature that the paper tried, unless one foreign solid stayed favoured. The figures are rev-vdW-DF2's. Its new cases are too few for a pass. Of 6 processes that grew the metal, it grew it in 3, but all of those are just old cases with one more dose. In 6 that grew an oxide or a nitride, it grew no metal, but nothing else either. For 7 precursors, its temperatures of decomposition were a mean 219 K from the published ones (42% of the absolute temperature; +162 K with its sign), or 120 K (23%; +40 K) if their carbon can become graphite, against 85 K for guessing their median. Many of the published ones are only upper bounds, and one is disputed. On the old cases, which are no test of the changes, it grew the metal in 19 of the 24 that did (RPBE in 4, and rev-vdW-DF2 in 2 if every adsorbate crowds every other), and wrongly in 3 of the 11 that didn't. It was off by 78 K (16%; +58 K) in 18 lowest reported temperatures of growth, against 47 K for guessing, and by 267 K (50%; +255 K) in 8 of decomposition, or 126 K (24%; +37 K) with graphite, against 86 K. Temperatures outside 50 to 650 °C count as those ends, and without graphite 9 of the 15 precursors didn't decompose below 650 °C. Most of the processes that grew the metal burn the ligands of Ru, Rh or Ir, and none confirms the model's growth from a chloride, or of a silicide or an aluminide. The model also missed our pass mark on published processes for Co, Cu, Ni, Pt, W and four nitrides, with no silicide or aluminide among them. They were listed beforehand, but the model was then changed after runs on closely related cycles, and a few weren't calculated. In rev-vdW-DF2 it grew the metal in 13 of 15 that did (7 if every adsorbate crowds every other, and 4 in RPBE), though two of those were only a Cu precursor's own decomposition. The count stayed at 13 until more of nitrogen's steps were added, which made it 14, but that came after these results had been seen, so the gain is no test. It grew the metal in just 2 of 12 more that had been set aside as poorer tests. It grew a conducting nitride in 2 of 10 that did, and only from 450 °C. Of 28 that gave an oxide, another nitride or nothing, it wrongly grew the conductor in 11 (4 with that crowding), and nothing in 14. With O₂ or O₃ as the only co-reactant, all 12 processes of Co, Cu, Ni and W really gave oxides, but it gave the metal in 7. It was off by a mean 122 K (23% of the absolute temperature; +89 K with its sign) in 11 lowest reported temperatures of growth, most of all on the nitrides, against 79 K for guessing their median. In 11 temperatures of decomposition, many only bounds and none on Cu or Ni, it was off by 264 K (51%; +264 K), or 135 K (26%; +84 K) with graphite, against 66 K. Those figures count as 650 °C the 2 that didn't grow below that, and the 7 that didn't decompose (1 with graphite)."], "members": [{"member": "Mo₃Si(110)", "note": "None up to 923 K in rev-vdW-DF2, r²SCAN+rVV10, optB88-vdW and RPBE. Any metal from the precursor by itself grows at this compound face's rates, though it would soon cover the face, so such growth may be false. The precursor's carbon has no sink in the model's main runs, so any that stays shuts the face, and limits the growth by assumption. A lack of deposition by the precursor alone, or a window's upper end, is therefore no sign that it's stable. In the other limit, if its carbon can also become graphite with no barrier, which may be too easy, the precursor alone first goes on depositing at 100 °C in rev-vdW-DF2. Only bare C atoms and chains become graphite, so any other fragments can jam the face, and delay that by over 100 K. Growth counts as self-limited at 250 to 325 °C in optB88-vdW, though it's unlimited at a lower temperature. Only thresholds tell the two apart, so it may still rise in step with the dose."}, {"member": "Mo₅Si₃(110)", "note": "None up to 923 K in rev-vdW-DF2, r²SCAN+rVV10, optB88-vdW and RPBE. Any metal from the precursor by itself grows at this compound face's rates, though it would soon cover the face, so such growth may be false. The precursor's carbon has no sink in the model's main runs, so any that stays shuts the face, and limits the growth by assumption. A lack of deposition by the precursor alone, or a window's upper end, is therefore no sign that it's stable. In the other limit, if its carbon can also become graphite with no barrier, which may be too easy, the precursor alone first goes on depositing at 200 °C in rev-vdW-DF2. Only bare C atoms and chains become graphite, so any other fragments can jam the face, and delay that by over 100 K."}, {"member": "hexagonal MoSi₂(10-11)", "note": "None up to 923 K in r²SCAN+rVV10, optB88-vdW and RPBE. With shared crowding, none. Any metal from the precursor by itself grows at this compound face's rates, though it would soon cover the face, so such growth may be false. The precursor's carbon has no sink in the model's main runs, so any that stays shuts the face, and limits the growth by assumption. A lack of deposition by the precursor alone, or a window's upper end, is therefore no sign that it's stable. In the other limit, if its carbon can also become graphite with no barrier, which may be too easy, the precursor alone first goes on depositing at 50 °C in rev-vdW-DF2. Only bare C atoms and chains become graphite, so any other fragments can jam the face, and delay that by over 100 K. Near or below the simulated amounts of N*, DFT's layers rebuild the face or react, so their saturation is unsure, and a real face may go on reacting."}, {"member": "tetragonal MoSi₂(110)", "note": "None up to 923 K in rev-vdW-DF2, r²SCAN+rVV10, optB88-vdW and RPBE. The cycles already deposit from 498 K in rev-vdW-DF2 (solid C), 523 K in r²SCAN+rVV10 (solid C) and 473 K in optB88-vdW (solid C), and only the favouring of that solid keeps this from counting. How much of it would form wasn't calculated. Any metal from the precursor by itself grows at this compound face's rates, though it would soon cover the face, so such growth may be false. The precursor's carbon has no sink in the model's main runs, so any that stays shuts the face, and limits the growth by assumption. A lack of deposition by the precursor alone, or a window's upper end, is therefore no sign that it's stable. In the other limit, if its carbon can also become graphite with no barrier, which may be too easy, the precursor alone first goes on depositing at 225 °C in rev-vdW-DF2. Only bare C atoms and chains become graphite, so any other fragments can jam the face, and delay that by over 100 K. Growth counts as self-limited at 375 °C in r²SCAN+rVV10, though it's unlimited at a lower temperature. Only thresholds tell the two apart, so it may still rise in step with the dose."}, {"member": "tetragonal MoSi₂(112)", "note": "None up to 923 K in RPBE. With shared crowding, 448 K. The cycles already deposit from 448 K in rev-vdW-DF2 (solid Si3N4) and 498 K in r²SCAN+rVV10 (solid Si3N4), and only the favouring of that solid keeps this from counting. How much of it would form wasn't calculated. Any metal from the precursor by itself grows at this compound face's rates, though it would soon cover the face, so such growth may be false. The precursor's carbon has no sink in the model's main runs, so any that stays shuts the face, and limits the growth by assumption. A lack of deposition by the precursor alone, or a window's upper end, is therefore no sign that it's stable. In the other limit, if its carbon can also become graphite with no barrier, which may be too easy, the precursor alone first goes on depositing at 175 °C in rev-vdW-DF2. Only bare C atoms and chains become graphite, so any other fragments can jam the face, and delay that by over 100 K. Near or below the simulated amounts of Si*, DFT's layers rebuild the face or react, so their saturation is unsure, and a real face may go on reacting.", "rev-vdW-DF2": 748.0, "r²SCAN+rVV10": 673.0, "optB88-vdW": 448.0}]}, {"quantity": "the lowest temperature at which the precursor by itself goes on depositing its metal, or a carbide, nitride, oxide or phosphide of it, in K", "methods_and_checks": ["Our own mean-field simulations of thermal ALD on one face of the film, every 25 °C from 50 to 650 °C, with rate constants from plane-wave DFT: rev-vdW-DF2's structures and vibrations, and each functional's single points. Doses are 10 Pa of the precursor for 2 s and 100 Pa of each co-reactant for 10 s. optB88-vdW is close kin to rev-vdW-DF2, and RPBE has no dispersion, which can give a molecule a false barrier to landing. The model has only the film's own surface and buries free carbon only where a quantity says so, so it can miss the decomposition that ends a real window. It assumes that by-products never return, so that an uphill cycle can run, that a dose of Si or B limits itself, and that just one layer of a compound film can react in a cycle, and mixes freely. It also assumes that H and a co-reactant's own species don't crowd the precursor's, though in DFT's layers they do. Many windows rest on that, so a note gives rev-vdW-DF2's value with shared crowding where it differs. Each cycle has its own list of steps, whose choice can change a carbon-bearing precursor's growth hundreds of times, and decide whether there is any. A full layer can jam, since a step's products need their whole size in it, which can give a false lack of growth. Growth can be very sensitive to those sizes: making one residue 7% smaller cut one cycle's a hundredfold, and giving fragments that differ only in H their own sizes, in place of one, moved some onsets by over 200 K, in several functionals alike. Growth counts as the film's where it's near its composition, the precursor doesn't go on depositing with its residues, and no one foreign solid stays favoured, with over one atom a nm² of its foreign elements on the face, through all the doses (in unlimited growth, the precursor's) of the last cycle, or of most of the last ones where they swing. One usually is after some dose, so a real film may be impure. Growth doesn't count as self-limited where a longer dose of the precursor, or of a co-reactant with Al or Zn, was found to raise the deposit steeply, to several layers. All four functionals put every checked deposition from a halide, a carbonyl or RuO4 too far uphill, by about half of its enthalpy's mean size, so a lack of growth, or etching, may be false even where they agree. This model missed our pass mark against published processes (70% of each outcome right, and temperatures within 50 K, better than guessing their median and 75% in order). So did an earlier version, whose cases guided its changes. It ran at its own doses, on flat faces, and is fitted to no case, but wasn't built blind to any. Growth counted, self-limited or not, at any temperature that the paper tried, unless one foreign solid stayed favoured. The figures are rev-vdW-DF2's. Its new cases are too few for a pass. Of 6 processes that grew the metal, it grew it in 3, but all of those are just old cases with one more dose. In 6 that grew an oxide or a nitride, it grew no metal, but nothing else either. For 7 precursors, its temperatures of decomposition were a mean 219 K from the published ones (42% of the absolute temperature; +162 K with its sign), or 120 K (23%; +40 K) if their carbon can become graphite, against 85 K for guessing their median. Many of the published ones are only upper bounds, and one is disputed. On the old cases, which are no test of the changes, it grew the metal in 19 of the 24 that did (RPBE in 4, and rev-vdW-DF2 in 2 if every adsorbate crowds every other), and wrongly in 3 of the 11 that didn't. It was off by 78 K (16%; +58 K) in 18 lowest reported temperatures of growth, against 47 K for guessing, and by 267 K (50%; +255 K) in 8 of decomposition, or 126 K (24%; +37 K) with graphite, against 86 K. Temperatures outside 50 to 650 °C count as those ends, and without graphite 9 of the 15 precursors didn't decompose below 650 °C. Most of the processes that grew the metal burn the ligands of Ru, Rh or Ir, and none confirms the model's growth from a chloride, or of a silicide or an aluminide. The model also missed our pass mark on published processes for Co, Cu, Ni, Pt, W and four nitrides, with no silicide or aluminide among them. They were listed beforehand, but the model was then changed after runs on closely related cycles, and a few weren't calculated. In rev-vdW-DF2 it grew the metal in 13 of 15 that did (7 if every adsorbate crowds every other, and 4 in RPBE), though two of those were only a Cu precursor's own decomposition. The count stayed at 13 until more of nitrogen's steps were added, which made it 14, but that came after these results had been seen, so the gain is no test. It grew the metal in just 2 of 12 more that had been set aside as poorer tests. It grew a conducting nitride in 2 of 10 that did, and only from 450 °C. Of 28 that gave an oxide, another nitride or nothing, it wrongly grew the conductor in 11 (4 with that crowding), and nothing in 14. With O₂ or O₃ as the only co-reactant, all 12 processes of Co, Cu, Ni and W really gave oxides, but it gave the metal in 7. It was off by a mean 122 K (23% of the absolute temperature; +89 K with its sign) in 11 lowest reported temperatures of growth, most of all on the nitrides, against 79 K for guessing their median. In 11 temperatures of decomposition, many only bounds and none on Cu or Ni, it was off by 264 K (51%; +264 K), or 135 K (26%; +84 K) with graphite, against 66 K. Those figures count as 650 °C the 2 that didn't grow below that, and the 7 that didn't decompose (1 with graphite)."], "members": [{"member": "Mo₃Si(110)", "note": "No temperature can be given in RPBE. Any metal from the precursor by itself grows at this compound face's rates, though it would soon cover the face, so such growth may be false. The precursor's carbon has no sink in the model's main runs, so any that stays shuts the face, and limits the growth by assumption. A lack of deposition by the precursor alone, or a window's upper end, is therefore no sign that it's stable. In the other limit, if its carbon can also become graphite with no barrier, which may be too easy, the precursor alone first goes on depositing at 100 °C in rev-vdW-DF2. Only bare C atoms and chains become graphite, so any other fragments can jam the face, and delay that by over 100 K.", "rev-vdW-DF2": 398.0, "r²SCAN+rVV10": 473.0, "optB88-vdW": 448.0}, {"member": "Mo₅Si₃(110)", "note": "No temperature can be given in RPBE. Any metal from the precursor by itself grows at this compound face's rates, though it would soon cover the face, so such growth may be false. The precursor's carbon has no sink in the model's main runs, so any that stays shuts the face, and limits the growth by assumption. A lack of deposition by the precursor alone, or a window's upper end, is therefore no sign that it's stable. In the other limit, if its carbon can also become graphite with no barrier, which may be too easy, the precursor alone first goes on depositing at 200 °C in rev-vdW-DF2. Only bare C atoms and chains become graphite, so any other fragments can jam the face, and delay that by over 100 K.", "rev-vdW-DF2": 473.0, "r²SCAN+rVV10": 498.0, "optB88-vdW": 473.0}, {"member": "hexagonal MoSi₂(10-11)", "note": "No temperature can be given in RPBE. Perhaps lower in rev-vdW-DF2 and optB88-vdW. Any metal from the precursor by itself grows at this compound face's rates, though it would soon cover the face, so such growth may be false. The precursor's carbon has no sink in the model's main runs, so any that stays shuts the face, and limits the growth by assumption. A lack of deposition by the precursor alone, or a window's upper end, is therefore no sign that it's stable. In the other limit, if its carbon can also become graphite with no barrier, which may be too easy, the precursor alone first goes on depositing at 50 °C in rev-vdW-DF2. Only bare C atoms and chains become graphite, so any other fragments can jam the face, and delay that by over 100 K. Near or below the simulated amounts of N*, DFT's layers rebuild the face or react, so their saturation is unsure, and a real face may go on reacting.", "rev-vdW-DF2": 323.0, "optB88-vdW": 323.0}, {"member": "tetragonal MoSi₂(110)", "note": "No temperature can be given in RPBE. Any metal from the precursor by itself grows at this compound face's rates, though it would soon cover the face, so such growth may be false. The precursor's carbon has no sink in the model's main runs, so any that stays shuts the face, and limits the growth by assumption. A lack of deposition by the precursor alone, or a window's upper end, is therefore no sign that it's stable. In the other limit, if its carbon can also become graphite with no barrier, which may be too easy, the precursor alone first goes on depositing at 225 °C in rev-vdW-DF2. Only bare C atoms and chains become graphite, so any other fragments can jam the face, and delay that by over 100 K.", "rev-vdW-DF2": 498.0, "r²SCAN+rVV10": 523.0, "optB88-vdW": 473.0}, {"member": "tetragonal MoSi₂(112)", "note": "No temperature can be given in RPBE. Any metal from the precursor by itself grows at this compound face's rates, though it would soon cover the face, so such growth may be false. The precursor's carbon has no sink in the model's main runs, so any that stays shuts the face, and limits the growth by assumption. A lack of deposition by the precursor alone, or a window's upper end, is therefore no sign that it's stable. In the other limit, if its carbon can also become graphite with no barrier, which may be too easy, the precursor alone first goes on depositing at 175 °C in rev-vdW-DF2. Only bare C atoms and chains become graphite, so any other fragments can jam the face, and delay that by over 100 K.", "rev-vdW-DF2": 448.0, "r²SCAN+rVV10": 498.0, "optB88-vdW": 448.0}]}, {"quantity": "the lowest temperature at which one dose of the precursor by itself leaves a C atom a nm² in broken ligands, in K", "methods_and_checks": ["Our own mean-field simulations of thermal ALD on one face of the film, every 25 °C from 50 to 650 °C, with rate constants from plane-wave DFT: rev-vdW-DF2's structures and vibrations, and each functional's single points. Doses are 10 Pa of the precursor for 2 s and 100 Pa of each co-reactant for 10 s. optB88-vdW is close kin to rev-vdW-DF2, and RPBE has no dispersion, which can give a molecule a false barrier to landing. The model has only the film's own surface and buries free carbon only where a quantity says so, so it can miss the decomposition that ends a real window. It assumes that by-products never return, so that an uphill cycle can run, that a dose of Si or B limits itself, and that just one layer of a compound film can react in a cycle, and mixes freely. It also assumes that H and a co-reactant's own species don't crowd the precursor's, though in DFT's layers they do. Many windows rest on that, so a note gives rev-vdW-DF2's value with shared crowding where it differs. Each cycle has its own list of steps, whose choice can change a carbon-bearing precursor's growth hundreds of times, and decide whether there is any. A full layer can jam, since a step's products need their whole size in it, which can give a false lack of growth. Growth can be very sensitive to those sizes: making one residue 7% smaller cut one cycle's a hundredfold, and giving fragments that differ only in H their own sizes, in place of one, moved some onsets by over 200 K, in several functionals alike. Growth counts as the film's where it's near its composition, the precursor doesn't go on depositing with its residues, and no one foreign solid stays favoured, with over one atom a nm² of its foreign elements on the face, through all the doses (in unlimited growth, the precursor's) of the last cycle, or of most of the last ones where they swing. One usually is after some dose, so a real film may be impure. Growth doesn't count as self-limited where a longer dose of the precursor, or of a co-reactant with Al or Zn, was found to raise the deposit steeply, to several layers. All four functionals put every checked deposition from a halide, a carbonyl or RuO4 too far uphill, by about half of its enthalpy's mean size, so a lack of growth, or etching, may be false even where they agree. This model missed our pass mark against published processes (70% of each outcome right, and temperatures within 50 K, better than guessing their median and 75% in order). So did an earlier version, whose cases guided its changes. It ran at its own doses, on flat faces, and is fitted to no case, but wasn't built blind to any. Growth counted, self-limited or not, at any temperature that the paper tried, unless one foreign solid stayed favoured. The figures are rev-vdW-DF2's. Its new cases are too few for a pass. Of 6 processes that grew the metal, it grew it in 3, but all of those are just old cases with one more dose. In 6 that grew an oxide or a nitride, it grew no metal, but nothing else either. For 7 precursors, its temperatures of decomposition were a mean 219 K from the published ones (42% of the absolute temperature; +162 K with its sign), or 120 K (23%; +40 K) if their carbon can become graphite, against 85 K for guessing their median. Many of the published ones are only upper bounds, and one is disputed. On the old cases, which are no test of the changes, it grew the metal in 19 of the 24 that did (RPBE in 4, and rev-vdW-DF2 in 2 if every adsorbate crowds every other), and wrongly in 3 of the 11 that didn't. It was off by 78 K (16%; +58 K) in 18 lowest reported temperatures of growth, against 47 K for guessing, and by 267 K (50%; +255 K) in 8 of decomposition, or 126 K (24%; +37 K) with graphite, against 86 K. Temperatures outside 50 to 650 °C count as those ends, and without graphite 9 of the 15 precursors didn't decompose below 650 °C. Most of the processes that grew the metal burn the ligands of Ru, Rh or Ir, and none confirms the model's growth from a chloride, or of a silicide or an aluminide. The model also missed our pass mark on published processes for Co, Cu, Ni, Pt, W and four nitrides, with no silicide or aluminide among them. They were listed beforehand, but the model was then changed after runs on closely related cycles, and a few weren't calculated. In rev-vdW-DF2 it grew the metal in 13 of 15 that did (7 if every adsorbate crowds every other, and 4 in RPBE), though two of those were only a Cu precursor's own decomposition. The count stayed at 13 until more of nitrogen's steps were added, which made it 14, but that came after these results had been seen, so the gain is no test. It grew the metal in just 2 of 12 more that had been set aside as poorer tests. It grew a conducting nitride in 2 of 10 that did, and only from 450 °C. Of 28 that gave an oxide, another nitride or nothing, it wrongly grew the conductor in 11 (4 with that crowding), and nothing in 14. With O₂ or O₃ as the only co-reactant, all 12 processes of Co, Cu, Ni and W really gave oxides, but it gave the metal in 7. It was off by a mean 122 K (23% of the absolute temperature; +89 K with its sign) in 11 lowest reported temperatures of growth, most of all on the nitrides, against 79 K for guessing their median. In 11 temperatures of decomposition, many only bounds and none on Cu or Ni, it was off by 264 K (51%; +264 K), or 135 K (26%; +84 K) with graphite, against 66 K. Those figures count as 650 °C the 2 that didn't grow below that, and the 7 that didn't decompose (1 with graphite)."], "members": [{"member": "Mo₃Si(110)", "note": "None up to 923 K in RPBE. Perhaps lower in rev-vdW-DF2, r²SCAN+rVV10 and optB88-vdW. Any metal from the precursor by itself grows at this compound face's rates, though it would soon cover the face, so such growth may be false. The precursor's carbon has no sink in the model's main runs, so any that stays shuts the face, and limits the growth by assumption. A lack of deposition by the precursor alone, or a window's upper end, is therefore no sign that it's stable. In the other limit, if its carbon can also become graphite with no barrier, which may be too easy, the precursor alone first goes on depositing at 100 °C in rev-vdW-DF2. Only bare C atoms and chains become graphite, so any other fragments can jam the face, and delay that by over 100 K.", "rev-vdW-DF2": 323.0, "r²SCAN+rVV10": 323.0, "optB88-vdW": 323.0}, {"member": "Mo₅Si₃(110)", "note": "None up to 923 K in RPBE. Perhaps lower in rev-vdW-DF2, r²SCAN+rVV10 and optB88-vdW. Any metal from the precursor by itself grows at this compound face's rates, though it would soon cover the face, so such growth may be false. The precursor's carbon has no sink in the model's main runs, so any that stays shuts the face, and limits the growth by assumption. A lack of deposition by the precursor alone, or a window's upper end, is therefore no sign that it's stable. In the other limit, if its carbon can also become graphite with no barrier, which may be too easy, the precursor alone first goes on depositing at 200 °C in rev-vdW-DF2. Only bare C atoms and chains become graphite, so any other fragments can jam the face, and delay that by over 100 K.", "rev-vdW-DF2": 323.0, "r²SCAN+rVV10": 323.0, "optB88-vdW": 323.0}, {"member": "hexagonal MoSi₂(10-11)", "note": "None up to 923 K in RPBE. Perhaps lower in rev-vdW-DF2, r²SCAN+rVV10 and optB88-vdW. With shared crowding, none. Any metal from the precursor by itself grows at this compound face's rates, though it would soon cover the face, so such growth may be false. The precursor's carbon has no sink in the model's main runs, so any that stays shuts the face, and limits the growth by assumption. A lack of deposition by the precursor alone, or a window's upper end, is therefore no sign that it's stable. In the other limit, if its carbon can also become graphite with no barrier, which may be too easy, the precursor alone first goes on depositing at 50 °C in rev-vdW-DF2. Only bare C atoms and chains become graphite, so any other fragments can jam the face, and delay that by over 100 K. Near or below the simulated amounts of N*, DFT's layers rebuild the face or react, so their saturation is unsure, and a real face may go on reacting.", "rev-vdW-DF2": 323.0, "r²SCAN+rVV10": 323.0, "optB88-vdW": 323.0}, {"member": "tetragonal MoSi₂(110)", "note": "None up to 923 K in RPBE. Perhaps lower in rev-vdW-DF2, r²SCAN+rVV10 and optB88-vdW. Any metal from the precursor by itself grows at this compound face's rates, though it would soon cover the face, so such growth may be false. The precursor's carbon has no sink in the model's main runs, so any that stays shuts the face, and limits the growth by assumption. A lack of deposition by the precursor alone, or a window's upper end, is therefore no sign that it's stable. In the other limit, if its carbon can also become graphite with no barrier, which may be too easy, the precursor alone first goes on depositing at 225 °C in rev-vdW-DF2. Only bare C atoms and chains become graphite, so any other fragments can jam the face, and delay that by over 100 K.", "rev-vdW-DF2": 323.0, "r²SCAN+rVV10": 323.0, "optB88-vdW": 323.0}, {"member": "tetragonal MoSi₂(112)", "note": "None up to 923 K in RPBE. Perhaps lower in rev-vdW-DF2, r²SCAN+rVV10 and optB88-vdW. With shared crowding, none. Any metal from the precursor by itself grows at this compound face's rates, though it would soon cover the face, so such growth may be false. The precursor's carbon has no sink in the model's main runs, so any that stays shuts the face, and limits the growth by assumption. A lack of deposition by the precursor alone, or a window's upper end, is therefore no sign that it's stable. In the other limit, if its carbon can also become graphite with no barrier, which may be too easy, the precursor alone first goes on depositing at 175 °C in rev-vdW-DF2. Only bare C atoms and chains become graphite, so any other fragments can jam the face, and delay that by over 100 K.", "rev-vdW-DF2": 323.0, "r²SCAN+rVV10": 323.0, "optB88-vdW": 323.0}], "agreement": {"margin": 25.0, "all methods": {"on_each_member's_sign": {"agree": 5, "disagree": 0}, "on_each_pair's_order": {"agree": 0, "disagree": 0, "too_close_to_tell": 10}}, "r²SCAN+rVV10 against rev-vdW-DF2": {"on_each_member's_sign": {"agree": 5, "disagree": 0}, "on_each_pair's_order": {"agree": 0, "disagree": 0, "too_close_to_tell": 10}, "mean_difference": 0.0, "mean_absolute_difference_as_percent_of_the_mean_size": 0.0, "mean_absolute_difference_in_changes_between_members_as_percent_of_their_mean_size": null}, "optB88-vdW against rev-vdW-DF2": {"on_each_member's_sign": {"agree": 5, "disagree": 0}, "on_each_pair's_order": {"agree": 0, "disagree": 0, "too_close_to_tell": 10}, "mean_difference": 0.0, "mean_absolute_difference_as_percent_of_the_mean_size": 0.0, "mean_absolute_difference_in_changes_between_members_as_percent_of_their_mean_size": null}}}, {"quantity": "the lowest temperature at which the precursor by itself goes on depositing if its carbon can also become graphite with no barrier, in K", "methods_and_checks": ["Our own mean-field simulations of thermal ALD on one face of the film, every 25 °C from 50 to 650 °C, with rate constants from plane-wave DFT: rev-vdW-DF2's structures and vibrations, and each functional's single points. Doses are 10 Pa of the precursor for 2 s and 100 Pa of each co-reactant for 10 s. optB88-vdW is close kin to rev-vdW-DF2, and RPBE has no dispersion, which can give a molecule a false barrier to landing. The model has only the film's own surface and buries free carbon only where a quantity says so, so it can miss the decomposition that ends a real window. It assumes that by-products never return, so that an uphill cycle can run, that a dose of Si or B limits itself, and that just one layer of a compound film can react in a cycle, and mixes freely. It also assumes that H and a co-reactant's own species don't crowd the precursor's, though in DFT's layers they do. Many windows rest on that, so a note gives rev-vdW-DF2's value with shared crowding where it differs. Each cycle has its own list of steps, whose choice can change a carbon-bearing precursor's growth hundreds of times, and decide whether there is any. A full layer can jam, since a step's products need their whole size in it, which can give a false lack of growth. Growth can be very sensitive to those sizes: making one residue 7% smaller cut one cycle's a hundredfold, and giving fragments that differ only in H their own sizes, in place of one, moved some onsets by over 200 K, in several functionals alike. Growth counts as the film's where it's near its composition, the precursor doesn't go on depositing with its residues, and no one foreign solid stays favoured, with over one atom a nm² of its foreign elements on the face, through all the doses (in unlimited growth, the precursor's) of the last cycle, or of most of the last ones where they swing. One usually is after some dose, so a real film may be impure. Growth doesn't count as self-limited where a longer dose of the precursor, or of a co-reactant with Al or Zn, was found to raise the deposit steeply, to several layers. All four functionals put every checked deposition from a halide, a carbonyl or RuO4 too far uphill, by about half of its enthalpy's mean size, so a lack of growth, or etching, may be false even where they agree. This model missed our pass mark against published processes (70% of each outcome right, and temperatures within 50 K, better than guessing their median and 75% in order). So did an earlier version, whose cases guided its changes. It ran at its own doses, on flat faces, and is fitted to no case, but wasn't built blind to any. Growth counted, self-limited or not, at any temperature that the paper tried, unless one foreign solid stayed favoured. The figures are rev-vdW-DF2's. Its new cases are too few for a pass. Of 6 processes that grew the metal, it grew it in 3, but all of those are just old cases with one more dose. In 6 that grew an oxide or a nitride, it grew no metal, but nothing else either. For 7 precursors, its temperatures of decomposition were a mean 219 K from the published ones (42% of the absolute temperature; +162 K with its sign), or 120 K (23%; +40 K) if their carbon can become graphite, against 85 K for guessing their median. Many of the published ones are only upper bounds, and one is disputed. On the old cases, which are no test of the changes, it grew the metal in 19 of the 24 that did (RPBE in 4, and rev-vdW-DF2 in 2 if every adsorbate crowds every other), and wrongly in 3 of the 11 that didn't. It was off by 78 K (16%; +58 K) in 18 lowest reported temperatures of growth, against 47 K for guessing, and by 267 K (50%; +255 K) in 8 of decomposition, or 126 K (24%; +37 K) with graphite, against 86 K. Temperatures outside 50 to 650 °C count as those ends, and without graphite 9 of the 15 precursors didn't decompose below 650 °C. Most of the processes that grew the metal burn the ligands of Ru, Rh or Ir, and none confirms the model's growth from a chloride, or of a silicide or an aluminide. The model also missed our pass mark on published processes for Co, Cu, Ni, Pt, W and four nitrides, with no silicide or aluminide among them. They were listed beforehand, but the model was then changed after runs on closely related cycles, and a few weren't calculated. In rev-vdW-DF2 it grew the metal in 13 of 15 that did (7 if every adsorbate crowds every other, and 4 in RPBE), though two of those were only a Cu precursor's own decomposition. The count stayed at 13 until more of nitrogen's steps were added, which made it 14, but that came after these results had been seen, so the gain is no test. It grew the metal in just 2 of 12 more that had been set aside as poorer tests. It grew a conducting nitride in 2 of 10 that did, and only from 450 °C. Of 28 that gave an oxide, another nitride or nothing, it wrongly grew the conductor in 11 (4 with that crowding), and nothing in 14. With O₂ or O₃ as the only co-reactant, all 12 processes of Co, Cu, Ni and W really gave oxides, but it gave the metal in 7. It was off by a mean 122 K (23% of the absolute temperature; +89 K with its sign) in 11 lowest reported temperatures of growth, most of all on the nitrides, against 79 K for guessing their median. In 11 temperatures of decomposition, many only bounds and none on Cu or Ni, it was off by 264 K (51%; +264 K), or 135 K (26%; +84 K) with graphite, against 66 K. Those figures count as 650 °C the 2 that didn't grow below that, and the 7 that didn't decompose (1 with graphite)."], "members": [{"member": "Mo₃Si(110)", "note": "No temperature can be given in RPBE. With shared crowding, 423 K. Any metal from the precursor by itself grows at this compound face's rates, though it would soon cover the face, so such growth may be false. The precursor's carbon has no sink in the model's main runs, so any that stays shuts the face, and limits the growth by assumption. A lack of deposition by the precursor alone, or a window's upper end, is therefore no sign that it's stable. In the other limit, if its carbon can also become graphite with no barrier, which may be too easy, the precursor alone first goes on depositing at 100 °C in rev-vdW-DF2. Only bare C atoms and chains become graphite, so any other fragments can jam the face, and delay that by over 100 K.", "r²SCAN+rVV10": 448.0}, {"member": "Mo₅Si₃(110)", "note": "No temperature can be given in RPBE. Any metal from the precursor by itself grows at this compound face's rates, though it would soon cover the face, so such growth may be false. The precursor's carbon has no sink in the model's main runs, so any that stays shuts the face, and limits the growth by assumption. A lack of deposition by the precursor alone, or a window's upper end, is therefore no sign that it's stable. In the other limit, if its carbon can also become graphite with no barrier, which may be too easy, the precursor alone first goes on depositing at 200 °C in rev-vdW-DF2. Only bare C atoms and chains become graphite, so any other fragments can jam the face, and delay that by over 100 K.", "rev-vdW-DF2": 473.0, "r²SCAN+rVV10": 498.0, "optB88-vdW": 473.0}, {"member": "hexagonal MoSi₂(10-11)", "note": "No temperature can be given in RPBE. Perhaps lower in rev-vdW-DF2 and optB88-vdW. Any metal from the precursor by itself grows at this compound face's rates, though it would soon cover the face, so such growth may be false. The precursor's carbon has no sink in the model's main runs, so any that stays shuts the face, and limits the growth by assumption. A lack of deposition by the precursor alone, or a window's upper end, is therefore no sign that it's stable. In the other limit, if its carbon can also become graphite with no barrier, which may be too easy, the precursor alone first goes on depositing at 50 °C in rev-vdW-DF2. Only bare C atoms and chains become graphite, so any other fragments can jam the face, and delay that by over 100 K. Near or below the simulated amounts of N*, DFT's layers rebuild the face or react, so their saturation is unsure, and a real face may go on reacting.", "rev-vdW-DF2": 323.0, "optB88-vdW": 323.0}, {"member": "tetragonal MoSi₂(110)", "note": "No temperature can be given in RPBE. Any metal from the precursor by itself grows at this compound face's rates, though it would soon cover the face, so such growth may be false. The precursor's carbon has no sink in the model's main runs, so any that stays shuts the face, and limits the growth by assumption. A lack of deposition by the precursor alone, or a window's upper end, is therefore no sign that it's stable. In the other limit, if its carbon can also become graphite with no barrier, which may be too easy, the precursor alone first goes on depositing at 225 °C in rev-vdW-DF2. Only bare C atoms and chains become graphite, so any other fragments can jam the face, and delay that by over 100 K.", "rev-vdW-DF2": 498.0, "r²SCAN+rVV10": 523.0, "optB88-vdW": 473.0}, {"member": "tetragonal MoSi₂(112)", "note": "No temperature can be given in RPBE. Any metal from the precursor by itself grows at this compound face's rates, though it would soon cover the face, so such growth may be false. The precursor's carbon has no sink in the model's main runs, so any that stays shuts the face, and limits the growth by assumption. A lack of deposition by the precursor alone, or a window's upper end, is therefore no sign that it's stable. In the other limit, if its carbon can also become graphite with no barrier, which may be too easy, the precursor alone first goes on depositing at 175 °C in rev-vdW-DF2. Only bare C atoms and chains become graphite, so any other fragments can jam the face, and delay that by over 100 K.", "rev-vdW-DF2": 448.0, "r²SCAN+rVV10": 498.0, "optB88-vdW": 448.0}]}, {"quantity": "the width of the film's window of self-limited growth up to 400 °C, in K (25 for each temperature in it)", "methods_and_checks": ["Our own mean-field simulations of thermal ALD on one face of the film, every 25 °C from 50 to 650 °C, with rate constants from plane-wave DFT: rev-vdW-DF2's structures and vibrations, and each functional's single points. Doses are 10 Pa of the precursor for 2 s and 100 Pa of each co-reactant for 10 s. optB88-vdW is close kin to rev-vdW-DF2, and RPBE has no dispersion, which can give a molecule a false barrier to landing. The model has only the film's own surface and buries free carbon only where a quantity says so, so it can miss the decomposition that ends a real window. It assumes that by-products never return, so that an uphill cycle can run, that a dose of Si or B limits itself, and that just one layer of a compound film can react in a cycle, and mixes freely. It also assumes that H and a co-reactant's own species don't crowd the precursor's, though in DFT's layers they do. Many windows rest on that, so a note gives rev-vdW-DF2's value with shared crowding where it differs. Each cycle has its own list of steps, whose choice can change a carbon-bearing precursor's growth hundreds of times, and decide whether there is any. A full layer can jam, since a step's products need their whole size in it, which can give a false lack of growth. Growth can be very sensitive to those sizes: making one residue 7% smaller cut one cycle's a hundredfold, and giving fragments that differ only in H their own sizes, in place of one, moved some onsets by over 200 K, in several functionals alike. Growth counts as the film's where it's near its composition, the precursor doesn't go on depositing with its residues, and no one foreign solid stays favoured, with over one atom a nm² of its foreign elements on the face, through all the doses (in unlimited growth, the precursor's) of the last cycle, or of most of the last ones where they swing. One usually is after some dose, so a real film may be impure. Growth doesn't count as self-limited where a longer dose of the precursor, or of a co-reactant with Al or Zn, was found to raise the deposit steeply, to several layers. All four functionals put every checked deposition from a halide, a carbonyl or RuO4 too far uphill, by about half of its enthalpy's mean size, so a lack of growth, or etching, may be false even where they agree. This model missed our pass mark against published processes (70% of each outcome right, and temperatures within 50 K, better than guessing their median and 75% in order). So did an earlier version, whose cases guided its changes. It ran at its own doses, on flat faces, and is fitted to no case, but wasn't built blind to any. Growth counted, self-limited or not, at any temperature that the paper tried, unless one foreign solid stayed favoured. The figures are rev-vdW-DF2's. Its new cases are too few for a pass. Of 6 processes that grew the metal, it grew it in 3, but all of those are just old cases with one more dose. In 6 that grew an oxide or a nitride, it grew no metal, but nothing else either. For 7 precursors, its temperatures of decomposition were a mean 219 K from the published ones (42% of the absolute temperature; +162 K with its sign), or 120 K (23%; +40 K) if their carbon can become graphite, against 85 K for guessing their median. Many of the published ones are only upper bounds, and one is disputed. On the old cases, which are no test of the changes, it grew the metal in 19 of the 24 that did (RPBE in 4, and rev-vdW-DF2 in 2 if every adsorbate crowds every other), and wrongly in 3 of the 11 that didn't. It was off by 78 K (16%; +58 K) in 18 lowest reported temperatures of growth, against 47 K for guessing, and by 267 K (50%; +255 K) in 8 of decomposition, or 126 K (24%; +37 K) with graphite, against 86 K. Temperatures outside 50 to 650 °C count as those ends, and without graphite 9 of the 15 precursors didn't decompose below 650 °C. Most of the processes that grew the metal burn the ligands of Ru, Rh or Ir, and none confirms the model's growth from a chloride, or of a silicide or an aluminide. The model also missed our pass mark on published processes for Co, Cu, Ni, Pt, W and four nitrides, with no silicide or aluminide among them. They were listed beforehand, but the model was then changed after runs on closely related cycles, and a few weren't calculated. In rev-vdW-DF2 it grew the metal in 13 of 15 that did (7 if every adsorbate crowds every other, and 4 in RPBE), though two of those were only a Cu precursor's own decomposition. The count stayed at 13 until more of nitrogen's steps were added, which made it 14, but that came after these results had been seen, so the gain is no test. It grew the metal in just 2 of 12 more that had been set aside as poorer tests. It grew a conducting nitride in 2 of 10 that did, and only from 450 °C. Of 28 that gave an oxide, another nitride or nothing, it wrongly grew the conductor in 11 (4 with that crowding), and nothing in 14. With O₂ or O₃ as the only co-reactant, all 12 processes of Co, Cu, Ni and W really gave oxides, but it gave the metal in 7. It was off by a mean 122 K (23% of the absolute temperature; +89 K with its sign) in 11 lowest reported temperatures of growth, most of all on the nitrides, against 79 K for guessing their median. In 11 temperatures of decomposition, many only bounds and none on Cu or Ni, it was off by 264 K (51%; +264 K), or 135 K (26%; +84 K) with graphite, against 66 K. Those figures count as 650 °C the 2 that didn't grow below that, and the 7 that didn't decompose (1 with graphite)."], "members": [{"member": "Mo₃Si(110)", "note": "Any metal from the precursor by itself grows at this compound face's rates, though it would soon cover the face, so such growth may be false. The precursor's carbon has no sink in the model's main runs, so any that stays shuts the face, and limits the growth by assumption. A lack of deposition by the precursor alone, or a window's upper end, is therefore no sign that it's stable. In the other limit, if its carbon can also become graphite with no barrier, which may be too easy, the precursor alone first goes on depositing at 100 °C in rev-vdW-DF2. Only bare C atoms and chains become graphite, so any other fragments can jam the face, and delay that by over 100 K. Growth counts as self-limited at 250 to 325 °C in optB88-vdW, though it's unlimited at a lower temperature. Only thresholds tell the two apart, so it may still rise in step with the dose.", "rev-vdW-DF2": 0.0, "r²SCAN+rVV10": 0.0, "optB88-vdW": 0.0, "RPBE": 0.0}, {"member": "Mo₅Si₃(110)", "note": "Any metal from the precursor by itself grows at this compound face's rates, though it would soon cover the face, so such growth may be false. The precursor's carbon has no sink in the model's main runs, so any that stays shuts the face, and limits the growth by assumption. A lack of deposition by the precursor alone, or a window's upper end, is therefore no sign that it's stable. In the other limit, if its carbon can also become graphite with no barrier, which may be too easy, the precursor alone first goes on depositing at 200 °C in rev-vdW-DF2. Only bare C atoms and chains become graphite, so any other fragments can jam the face, and delay that by over 100 K.", "rev-vdW-DF2": 0.0, "r²SCAN+rVV10": 0.0, "optB88-vdW": 0.0, "RPBE": 0.0}, {"member": "hexagonal MoSi₂(10-11)", "note": "Any metal from the precursor by itself grows at this compound face's rates, though it would soon cover the face, so such growth may be false. The precursor's carbon has no sink in the model's main runs, so any that stays shuts the face, and limits the growth by assumption. A lack of deposition by the precursor alone, or a window's upper end, is therefore no sign that it's stable. In the other limit, if its carbon can also become graphite with no barrier, which may be too easy, the precursor alone first goes on depositing at 50 °C in rev-vdW-DF2. Only bare C atoms and chains become graphite, so any other fragments can jam the face, and delay that by over 100 K. Near or below the simulated amounts of N*, DFT's layers rebuild the face or react, so their saturation is unsure, and a real face may go on reacting.", "rev-vdW-DF2": 0.0, "r²SCAN+rVV10": 0.0, "optB88-vdW": 0.0, "RPBE": 0.0}, {"member": "tetragonal MoSi₂(110)", "note": "Any metal from the precursor by itself grows at this compound face's rates, though it would soon cover the face, so such growth may be false. The precursor's carbon has no sink in the model's main runs, so any that stays shuts the face, and limits the growth by assumption. A lack of deposition by the precursor alone, or a window's upper end, is therefore no sign that it's stable. In the other limit, if its carbon can also become graphite with no barrier, which may be too easy, the precursor alone first goes on depositing at 225 °C in rev-vdW-DF2. Only bare C atoms and chains become graphite, so any other fragments can jam the face, and delay that by over 100 K. Growth counts as self-limited at 375 °C in r²SCAN+rVV10, though it's unlimited at a lower temperature. Only thresholds tell the two apart, so it may still rise in step with the dose.", "rev-vdW-DF2": 0.0, "r²SCAN+rVV10": 0.0, "optB88-vdW": 0.0, "RPBE": 0.0}, {"member": "tetragonal MoSi₂(112)", "note": "With shared crowding, 25 K. Any metal from the precursor by itself grows at this compound face's rates, though it would soon cover the face, so such growth may be false. The precursor's carbon has no sink in the model's main runs, so any that stays shuts the face, and limits the growth by assumption. A lack of deposition by the precursor alone, or a window's upper end, is therefore no sign that it's stable. In the other limit, if its carbon can also become graphite with no barrier, which may be too easy, the precursor alone first goes on depositing at 175 °C in rev-vdW-DF2. Only bare C atoms and chains become graphite, so any other fragments can jam the face, and delay that by over 100 K. Near or below the simulated amounts of Si*, DFT's layers rebuild the face or react, so their saturation is unsure, and a real face may go on reacting.", "rev-vdW-DF2": 0.0, "r²SCAN+rVV10": 0.0, "optB88-vdW": 0.0, "RPBE": 0.0}], "agreement": {"margin": 25.0, "all methods but RPBE": {"on_each_member's_sign": {"agree": 0, "disagree": 0, "too_close_to_tell": 5}, "on_each_pair's_order": {"agree": 0, "disagree": 0, "too_close_to_tell": 10}}, "all methods": {"on_each_member's_sign": {"agree": 0, "disagree": 0, "too_close_to_tell": 5}, "on_each_pair's_order": {"agree": 0, "disagree": 0, "too_close_to_tell": 10}}, "r²SCAN+rVV10 against rev-vdW-DF2": {"on_each_member's_sign": {"agree": 0, "disagree": 0, "too_close_to_tell": 5}, "on_each_pair's_order": {"agree": 0, "disagree": 0, "too_close_to_tell": 10}, "mean_difference": 0.0, "mean_absolute_difference_as_percent_of_the_mean_size": null, "mean_absolute_difference_in_changes_between_members_as_percent_of_their_mean_size": null}, "optB88-vdW against rev-vdW-DF2": {"on_each_member's_sign": {"agree": 0, "disagree": 0, "too_close_to_tell": 5}, "on_each_pair's_order": {"agree": 0, "disagree": 0, "too_close_to_tell": 10}, "mean_difference": 0.0, "mean_absolute_difference_as_percent_of_the_mean_size": null, "mean_absolute_difference_in_changes_between_members_as_percent_of_their_mean_size": null}, "RPBE against rev-vdW-DF2": {"on_each_member's_sign": {"agree": 0, "disagree": 0, "too_close_to_tell": 5}, "on_each_pair's_order": {"agree": 0, "disagree": 0, "too_close_to_tell": 10}, "mean_difference": 0.0, "mean_absolute_difference_as_percent_of_the_mean_size": null, "mean_absolute_difference_in_changes_between_members_as_percent_of_their_mean_size": null}}}]}